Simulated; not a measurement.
{"material": "amorphous Si₆₂Sr₂₆Al₁₂ oxide", "family": "silicate, aluminate and oxynitride glasses", "design": {"Al": 12, "Mg": 0, "Sr": 26, "La": 0, "Y": 0, "Sc": 0, "Ta": 0, "Ti": 0, "nitrogen": 0}, "nominal_atomic_percent": {"Si": 23.13, "Sr": 9.7, "Al": 4.48, "O": 62.69}, "method": "One small cell of this glass, which a learned potential quenched from the melt. r²SCAN in the DFT code relaxed the atoms without spin, in a cell whose volume the potential had set, and HSE06 was run on the result. A gap lies between a cell's highest filled and lowest empty levels at Γ, so tail and defect states count. The formation energy is from the elements' crystals and O₂ and N₂ molecules, with no correction. The quench is many orders of magnitude faster than any real melt's, and the glass has no hydrogen or pores, so a deposited film may be denser or lighter. This composition may crystallise or unmix when it is really melted.", "check_against_measurements": "None of these values has been checked against measurements.", "atoms_in_the_cell": {"Al": 4, "O": 52, "Si": 19, "Sr": 8}, "shows_crystalline_order": false, "formation_energy_ev_per_atom": -3.075, "r2scan_gap_ev": 4.251, "hse06_gap_ev": 5.318, "relaxation": {"converged": true, "steps": 7, "energy_change_ev": -0.108, "largest_force_left_ev_per_angstrom": 0.053}, "structure_from_the_learned_potential": {"cubic_cell_side_angstrom": 10.702, "positions_angstrom": {"Al": [[2.476, 5.01, 10.066], [6.931, 2.931, 6.408], [3.671, 8.332, 3.346], [3.283, 2.264, 3.734]], "O": [[8.487, 10.476, 5.688], [3.104, 6.632, 3.276], [8.309, 2.076, 6.987], [9.25, 4.113, 3.36], [8.908, 3.644, 0.578], [9.516, 9.534, 10.45], [0.502, 8.665, 8.732], [5.124, 8.421, 2.439], [6.737, 4.56, 2.537], [0.87, 10.601, 1.097], [9.659, 6.716, 2.959], [3.645, 9.832, 7.59], [1.677, 1.693, 8.549], [8.251, 8.319, 4.352], [6.299, 10.04, 0.581], [2.372, 7.631, 7.15], [3.841, 4.492, 9.101], [2.661, 9.577, 2.682], [9.888, 2.125, 9.474], [9.341, 1.117, 1.109], [2.521, 1.582, 5.193], [5.824, 1.774, 5.642], [7.313, 4.234, 5.218], [3.35, 4.015, 3.549], [0.047, 3.703, 7.512], [4.53, 1.209, 10.43], [6.094, 0.141, 8.66], [0.159, 6.296, 7.578], [2.806, 4.878, 1.134], [6.493, 10.402, 4.099], [1.149, 3.849, 9.946], [10.279, 5.43, 5.339], [5.666, 6.074, 7.715], [7.434, 2.175, 3.58], [7.186, 1.706, 10.51], [1.587, 9.876, 5.936], [0.959, 5.024, 3.001], [2.342, 1.627, 2.352], [0.68, 0.331, 3.759], [7.603, 7.975, 1.8], [4.862, 1.688, 3.241], [3.704, 8.474, 5.128], [5.76, 3.524, 7.568], [9.674, 9.379, 2.353], [5.864, 7.493, 10.7], [10.631, 1.203, 6.1], [6.596, 8.551, 6.188], [8.558, 7.995, 8.496], [1.932, 6.598, 9.584], [9.484, 10.526, 8.051], [2.07, 4.87, 6.2], [6.26, 4.565, 9.977]], "Si": [[9.937, 10.318, 1.066], [8.734, 2.195, 10.655], [6.008, 0.564, 10.189], [0.55, 2.812, 8.806], [9.595, 9.141, 8.863], [10.226, 5.372, 3.711], [2.607, 5.216, 2.725], [6.153, 1.291, 4.126], [8.804, 8.127, 2.866], [9.188, 0.764, 6.752], [2.892, 9.033, 6.425], [6.111, 8.509, 1.195], [7.619, 3.818, 3.637], [5.414, 4.744, 8.638], [1.711, 0.124, 2.518], [1.186, 0.617, 5.302], [1.253, 7.265, 8.301], [7.352, 9.478, 5.152], [0.573, 4.974, 6.644]], "Sr": [[4.141, 1.627, 7.583], [2.416, 10.497, 9.75], [0.405, 3.083, 1.484], [5.111, 3.29, 1.05], [7.744, 5.758, 0.554], [5.877, 8.487, 8.469], [8.102, 6.591, 6.557], [4.037, 5.942, 5.741]]}}, "structure_relaxed_by_dft": {"cubic_cell_side_angstrom": 10.702, "positions_angstrom": {"Al": [[2.493, 5.033, 10.057], [6.941, 2.908, 6.452], [3.668, 8.35, 3.337], [3.27, 2.253, 3.704]], "O": [[8.386, 10.46, 5.799], [3.103, 6.641, 3.282], [8.334, 2.084, 7.036], [9.249, 4.115, 3.376], [8.877, 3.623, 0.636], [9.52, 9.5, 10.424], [0.518, 8.649, 8.708], [5.126, 8.452, 2.439], [6.718, 4.556, 2.601], [0.849, 10.623, 1.072], [9.627, 6.703, 2.982], [3.627, 9.84, 7.597], [1.685, 1.708, 8.582], [8.294, 8.36, 4.367], [6.31, 10.065, 0.584], [2.371, 7.637, 7.108], [3.847, 4.482, 9.104], [2.639, 9.567, 2.64], [9.911, 2.15, 9.529], [9.281, 1.077, 1.099], [2.476, 1.588, 5.143], [5.851, 1.751, 5.67], [7.336, 4.213, 5.261], [3.329, 4.002, 3.5], [0.083, 3.692, 7.503], [4.546, 1.206, 10.389], [6.14, 0.12, 8.649], [0.2, 6.261, 7.6], [2.801, 4.928, 1.125], [6.474, 10.385, 4.109], [1.138, 3.894, 9.951], [10.294, 5.423, 5.345], [5.674, 6.054, 7.727], [7.43, 2.165, 3.604], [7.169, 1.747, 10.462], [1.576, 9.9, 5.927], [0.946, 5.042, 2.995], [2.341, 1.61, 2.313], [0.659, 0.316, 3.728], [7.604, 7.986, 1.818], [4.862, 1.677, 3.266], [3.703, 8.526, 5.114], [5.785, 3.498, 7.618], [9.706, 9.347, 2.324], [5.879, 7.52, 0.003], [10.59, 1.204, 6.044], [6.539, 8.457, 6.119], [8.558, 8.043, 8.417], [2.006, 6.634, 9.55], [9.566, 10.561, 8.059], [2.09, 4.864, 6.171], [6.264, 4.573, 9.999]], "Si": [[9.925, 10.299, 1.037], [8.711, 2.198, 10.669], [6.028, 0.561, 10.163], [0.56, 2.829, 8.826], [9.621, 9.145, 8.825], [10.222, 5.365, 3.725], [2.605, 5.228, 2.714], [6.155, 1.278, 4.149], [8.805, 8.13, 2.873], [9.185, 0.764, 6.764], [2.879, 9.058, 6.412], [6.122, 8.541, 1.192], [7.616, 3.804, 3.676], [5.42, 4.734, 8.657], [1.696, 0.118, 2.494], [1.158, 0.615, 5.264], [1.28, 7.267, 8.277], [7.314, 9.449, 5.159], [0.603, 4.969, 6.636]], "Sr": [[4.181, 1.606, 7.612], [2.42, 10.495, 9.743], [0.367, 3.081, 1.491], [5.143, 3.257, 1.045], [7.696, 5.758, 0.62], [5.886, 8.484, 8.454], [8.061, 6.556, 6.571], [4.043, 5.994, 5.771]]}}, "run_times": ["a learned potential's quench at 7 K/ps in LAMMPS, 4 melts to a run, 4 runs (402 atoms): 2,720 to 2,979 s each on 4 vCPUs (AMD EPYC, Intel Xeon).", "a learned potential's quench of 6 small cells in LAMMPS (80 atoms): 176 s on 4 vCPUs (AMD EPYC).", "r²SCAN relaxation, 6 runs (78 to 83 atoms): 23 to 90 s each on 16 vCPUs (AMD EPYC, Intel Xeon).", "r²SCAN single point, 6 runs (78 to 83 atoms): 5 to 23 s each on 16 vCPUs (AMD EPYC, Intel Xeon).", "HSE06 single point, 6 runs (78 to 83 atoms): 12 to 50 s each on 16 vCPUs (AMD EPYC, Intel Xeon)."]}